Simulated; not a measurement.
{"material": "P-3m1 Ag₂BaS₂(0001) on C2/c LuNbO₄(010)", "family": "junctions of semiconductors and insulators", "design": {"substrate": "LuNbO4", "film": "Ag2BaS2", "fit": 1}, "method": "One abrupt interface between two stoichiometric slabs in vacuum, at 0 K, with the film strained to the substrate. Indices are on the axes of each space group's standard setting. Each crystal was relaxed beforehand in r²SCAN+rVV10 in VASP. The learned potential PET-MAD ranked its faces and endings, and with D3 chose the arrangement, and but for magnetic metals and some other magnets set the film's thinning and inner displacements and each slab's far face, which DFT holds as they are. r²SCAN+rVV10 in our DFT code (PAW, 480 eV, dipole correction) relaxed up to 6 Å on each side of the interface, and the same atoms of each slab alone, for up to three pairs of endings. The values are those of the pair with the highest work of separation less the cost of its two cuts, which is the potential's less what the bare slabs gain in DFT. Band edges are those of the unstrained bulk crystals in HSE06, plus any spin–orbit shift from r²SCAN in VASP, lined up by the atoms' potentials in each slab's middle, and followed to the interface along any field there.", "check_against_measurements": {"summary": "The valence offsets were compared with published measurements on 103 pairs, whatever face was measured, and the conduction offsets on 40, many of them derived from measured gaps. They were 0.91 and 0.93 eV off (root mean square). Half of the valence offsets were within 0.38 eV, but 19 missed by over 1 eV, and the worst by 3.9 eV. Sorted afterwards, those with a face that is said to be made neutral by a partly filled plane, or with a warning of a field, did no better than predicting no change, and those with a gap of over 6 eV were about 1.2 eV off. The work and the dipole are unchecked. About a fifth of the library was added after this comparison: most of its magnets, ordered alloys and semimetals, every crystal of over 24 atoms, and those with Pr, Nd or a noble gas.", "properties": {"valence offset": {"bar": "missed, with a mean error in a change of 0.92 eV, against a bar of 0.35 and 1.76 for predicting no change", "least_change_taken_as_resolved": "0.95 eV"}, "conduction offset": {"bar": "missed, with a mean error in a change of 0.70 eV, against a bar of 0.35 and 1.42 for predicting no change", "least_change_taken_as_resolved": "0.95 eV"}}}, "known_limit": "Where our DFT code holds a lanthanide's 4f shell in the core, it uses pslibrary's PAW files with an added f projector. That projector was set by agreement with VASP, so a repeat in VASP isn't wholly independent.", "warnings": ["The 4f electrons of Lu are held in the core, as for a trivalent atom, by pslibrary's PAW files with an added f projector that was set by agreement with VASP.", "Nothing tests how far the two crystals would react in time, or whether this interface could be grown. Other faces, endings or oxygen contents can give very different values."], "substrate": {"formula": "LuNbO4", "space_group": "C2/c", "lattice_lengths_A": [6.954, 10.71, 5.019], "face": "(010)", "cells_in_the_ending": 1, "outer_planes_before_relaxing": "O₂, LuNb at 1.0 Å, O₂ at 1.9 Å, O₂ at 2.6 Å", "on_the_relaxed_bare_face": "each element's outermost atom lies at a depth of 0.0 Å for O, 1.0 Å for Lu and 1.0 Å for Nb", "hse06_gap_eV": 5.2, "r2scan_rvv10_gap_without_spin_orbit_coupling_eV": 4.1, "spin_orbit_coupling_included": true, "bare_ionisation_energy_eV": 8.66, "bare_electron_affinity_eV": 3.46}, "film": {"formula": "Ag2BaS2", "space_group": "P-3m1", "lattice_lengths_A": [4.353, 4.353, 7.203], "face": "(0001)", "cells_in_the_ending": 1, "outer_planes_before_relaxing": "Ag, S at 0.9 Å, Ba at 2.7 Å", "on_the_relaxed_bare_face": "each element's outermost atom lies at a depth of 0.0 Å for Ag, 0.5 Å for S and 2.5 Å for Ba", "note": "The lattice lengths are the unstrained crystal's, and the bare levels the strained film's.", "hse06_gap_eV": 1.99, "r2scan_rvv10_gap_without_spin_orbit_coupling_eV": 1.36, "spin_orbit_coupling_included": true, "bare_ionisation_energy_eV": 5.55, "bare_electron_affinity_eV": 3.56}, "fit": "5 cells of Ag₂BaS₂(0001) on 3 of LuNbO₄(010), with [1-100] along [102], in 77.6 Å² and 244 atoms; the film is strained by −0.8% and −4.7% in the plane and +2.7% along its normal", "values": {"valence_offset_eV": 3.38, "conduction_offset_eV": 0.16, "work_of_separation_J_per_m2": 0.49, "shortest_distance_across_A": 2.44, "interface_dipole_eV": 0.26, "alignment": "staggered (type II), with the lower conduction edge in LuNbO₄ and the higher valence edge in Ag₂BaS₂"}, "standard_errors": {}, "definitions": {"valence_offset_eV": "The film's valence edge less the substrate's.", "conduction_offset_eV": "The film's conduction edge less the substrate's.", "work_of_separation_J_per_m2": "The energy to part the interface into two relaxed slabs, with the film still strained.", "shortest_distance_across_A": "The shortest distance between an atom of the substrate and one of the film.", "interface_dipole_eV": "How far joining raises the film's levels against the substrate's, from where a common vacuum level puts them."}, "search": ["the learned potential PET-MAD, with D3's dispersion, relaxed 32 placings, and has a work of separation of 0.57 J/m² for this one", "LuNbO₄ ends, before relaxing and in one cell of its face, in O₂, LuNb at 1.0 Å, O₂ at 1.9 Å, O₂ at 2.6 Å", "Ag₂BaS₂ ends, before relaxing and in one cell of its face, in Ag, S at 0.9 Å, Ba at 2.7 Å"], "other_endings": [], "bonding": "shortest distance across 2.44 Å (Ag–O, the film's atom first); contacts within 1.17 times their covalent radii and 0.7 Å of both atoms' shortest: Ag–O 2.6 per nm² at 2.44–2.46 Å, Ag–Lu 1.3 per nm² at 3.39 Å", "structure": {"cell_A": [[5.365, 5.151, 0.0], [-9.692, 5.151, 0.0], [0.0, 0.0, 64.0]], "symbols": "O O Lu Nb O O O O Nb Lu O O O O Lu Nb O O O O Nb Lu O O O O Lu Nb O O O O Nb Lu O O O O Lu Nb O O O O Nb Lu O O O O Lu Nb O O O O Nb Lu O O O O Lu Nb O O O O Nb Lu O O O O Lu Nb O O O O Nb Lu O O O O Lu Nb O O O O Nb Lu O O O O Lu Nb O O O O Nb Lu O O O O Lu Nb O O O O Nb Lu O O O O Lu Nb O O O O Nb Lu O O O O Lu Nb O O O O Nb Lu O O Ag S Ba S Ag Ag S Ba S Ag Ag S Ba S Ag Ag S Ba S Ag Ag S Ba S Ag Ag S Ba S Ag Ag S Ba S Ag Ag S Ba S Ag Ag S Ba S Ag Ag S Ba S Ag Ag S Ba S Ag Ag S Ba S Ag Ag S Ba S Ag Ag S Ba S Ag Ag S Ba S Ag Ag S Ba S Ag Ag S Ba S Ag Ag S Ba S Ag Ag S Ba S Ag Ag S Ba S Ag", "substrate_atoms": 144, "positions_from_the_learned_potential_A": [[-4.54, 9.21, 6.85], [-1.94, 6.26, 6.85], [-3.25, 7.73, 7.85], [-0.91, 5.16, 7.88], [-7.15, 3.91, 8.72], [0.31, 6.4, 8.73], [-2.25, 6.46, 9.52], [-4.24, 9.0, 9.53], [-3.42, 5.15, 10.3], [-0.73, 7.73, 10.54], [0.39, 6.01, 11.42], [-7.23, 4.29, 11.41], [-2.03, 6.86, 12.26], [-4.8, 3.44, 12.26], [-0.91, 5.15, 13.17], [-3.25, 7.73, 13.37], [-4.39, 6.43, 14.2], [-2.1, 9.02, 14.2], [-4.95, 3.87, 14.88], [-1.88, 6.43, 14.88], [-0.74, 7.73, 15.72], [-3.42, 5.15, 15.92], [-1.95, 8.59, 16.83], [-4.54, 6.86, 16.83], [-4.37, 9.43, 17.61], [-2.12, 6.02, 17.61], [-3.25, 7.73, 18.52], [-0.91, 5.15, 18.72], [-7.07, 3.86, 19.56], [0.24, 6.44, 19.56], [-2.27, 6.44, 20.24], [-4.22, 9.01, 20.24], [-3.42, 5.15, 21.08], [-0.74, 7.73, 21.27], [0.39, 6.02, 22.18], [-7.23, 4.28, 22.18], [-2.04, 6.86, 23.02], [-4.8, 3.44, 23.04], [-5.93, 5.15, 23.88], [-3.24, 7.73, 24.13], [-4.43, 6.44, 24.93], [-2.05, 9.01, 24.94], [-4.87, 3.82, 25.75], [-1.96, 6.47, 25.69], [-0.74, 7.71, 26.51], [-3.41, 5.16, 26.6], [-1.81, 8.77, 27.57], [-4.69, 6.65, 27.58], [0.13, 4.06, 6.85], [-6.96, 6.26, 6.85], [1.42, 2.58, 7.85], [-5.93, 5.16, 7.88], [2.89, 3.91, 8.72], [-4.7, 6.4, 8.73], [-7.27, 6.46, 9.52], [0.43, 3.85, 9.53], [-8.44, 5.15, 10.3], [-5.75, 7.73, 10.54], [-4.63, 6.01, 11.42], [2.81, 4.29, 11.41], [-7.05, 6.86, 12.26], [-4.46, 8.59, 12.26], [-5.93, 5.15, 13.17], [1.43, 2.58, 13.37], [0.28, 1.28, 14.2], [2.57, 3.87, 14.2], [-4.61, 9.02, 14.88], [-6.9, 6.43, 14.88], [-5.75, 7.73, 15.72], [-8.44, 5.15, 15.92], [2.73, 3.44, 16.83], [0.13, 1.71, 16.83], [0.3, 4.28, 17.61], [-7.14, 6.02, 17.61], [1.43, 2.58, 18.52], [-5.93, 5.15, 18.72], [2.96, 3.86, 19.56], [-4.78, 6.44, 19.56], [-7.29, 6.44, 20.24], [0.45, 3.86, 20.24], [-8.44, 5.15, 21.08], [-5.75, 7.73, 21.27], [-4.63, 6.02, 22.18], [2.81, 4.28, 22.18], [-7.06, 6.86, 23.04], [-4.45, 8.59, 23.03], [4.11, 5.15, 23.88], [1.43, 2.57, 24.14], [0.24, 1.28, 24.94], [2.62, 3.86, 24.94], [-4.52, 8.98, 25.71], [-6.98, 6.46, 25.72], [-5.73, 7.7, 26.51], [-8.45, 5.16, 26.61], [2.9, 3.62, 27.58], [-0.09, 1.48, 27.58], [-4.89, 4.06, 6.85], [3.07, 6.26, 6.85], [-3.59, 2.58, 7.85], [4.11, 5.16, 7.88], [-2.13, 3.91, 8.72], [-0.03, 1.25, 8.73], [2.77, 6.46, 9.52], [-4.59, 3.85, 9.53], [1.6, 5.15, 10.3], [-1.08, 2.58, 10.54], [0.05, 0.86, 11.42], [-2.21, 4.29, 11.41], [-2.38, 1.71, 12.26], [0.22, 3.44, 12.26], [4.11, 5.15, 13.17], [-3.59, 2.58, 13.37], [0.63, 6.43, 14.2], [-2.44, 3.87, 14.2], [0.07, 3.87, 14.88], [-2.23, 1.28, 14.88], [-1.08, 2.58, 15.72], [1.6, 5.15, 15.92], [-2.29, 3.44, 16.83], [0.48, 6.86, 16.83], [-4.72, 4.28, 17.61], [2.9, 6.02, 17.61], [-3.59, 2.58, 18.52], [4.11, 5.15, 18.72], [-2.06, 3.86, 19.56], [-0.11, 1.29, 19.56], [2.75, 6.44, 20.24], [-4.57, 3.86, 20.24], [1.6, 5.15, 21.08], [-1.08, 2.58, 21.27], [0.04, 0.87, 22.18], [-2.21, 4.28, 22.18], [-2.39, 1.71, 23.04], [0.22, 3.44, 23.03], [-0.91, 5.15, 23.87], [-3.59, 2.57, 24.14], [0.58, 6.44, 24.94], [-2.39, 3.85, 24.94], [0.15, 3.82, 25.72], [-2.32, 1.33, 25.72], [-1.1, 2.6, 26.51], [1.61, 5.13, 26.6], [-2.11, 3.68, 27.58], [0.26, 6.59, 27.57], [-5.1, 9.51, 57.15], [-2.76, 8.82, 56.61], [-4.53, 7.11, 54.64], [-5.0, 9.51, 52.74], [-2.66, 8.82, 51.82], [-5.05, 9.51, 50.04], [-2.73, 8.82, 49.13], [-4.5, 7.1, 47.23], [-4.99, 9.51, 45.33], [-2.66, 8.82, 44.42], [-5.05, 9.51, 42.65], [-2.73, 8.82, 41.74], [-4.5, 7.1, 39.84], [-4.99, 9.51, 37.94], [-2.66, 8.82, 37.03], [-5.05, 9.51, 35.25], [-2.71, 8.82, 34.35], [-4.46, 7.11, 32.41], [-4.9, 9.5, 30.54], [-2.61, 8.79, 29.82], [-3.58, 2.3, 57.15], [-1.24, 1.61, 56.61], [2.35, 5.05, 54.64], [-3.48, 2.3, 52.74], [-1.14, 1.61, 51.82], [-3.53, 2.3, 50.04], [-1.2, 1.61, 49.13], [2.39, 5.04, 47.23], [-3.47, 2.3, 45.33], [-1.14, 1.61, 44.42], [-3.53, 2.3, 42.65], [-1.2, 1.61, 41.74], [2.39, 5.04, 39.84], [-3.47, 2.3, 37.94], [-1.14, 1.61, 37.03], [-3.53, 2.3, 35.25], [-1.17, 1.61, 34.36], [2.45, 5.04, 32.41], [-3.39, 2.27, 30.55], [-1.06, 1.59, 29.84], [0.5, 3.33, 57.15], [-6.85, 7.79, 56.61], [-8.62, 6.08, 54.64], [0.61, 3.33, 52.74], [-6.75, 7.79, 51.82], [0.56, 3.33, 50.04], [-6.81, 7.79, 49.13], [-8.58, 6.07, 47.23], [0.62, 3.33, 45.33], [-6.75, 7.79, 44.42], [0.56, 3.33, 42.65], [-6.81, 7.79, 41.74], [-8.58, 6.07, 39.84], [0.62, 3.33, 37.94], [-6.75, 7.79, 37.03], [0.56, 3.33, 35.25], [-6.79, 7.79, 34.36], [-8.53, 6.09, 32.41], [0.67, 3.37, 30.54], [-6.7, 7.8, 29.84], [-6.38, 5.39, 57.15], [-4.04, 4.7, 56.61], [-0.45, 8.14, 54.64], [-6.28, 5.39, 52.74], [-3.94, 4.7, 51.82], [-6.33, 5.39, 50.04], [-4.01, 4.7, 49.13], [-0.41, 8.14, 47.23], [-6.27, 5.39, 45.33], [-3.94, 4.7, 44.42], [-6.33, 5.39, 42.65], [-4.01, 4.7, 41.74], [-0.41, 8.14, 39.84], [-6.27, 5.39, 37.94], [-3.94, 4.7, 37.03], [-6.33, 5.39, 35.25], [-3.99, 4.69, 34.35], [-0.39, 8.12, 32.41], [-6.24, 5.4, 30.52], [-3.92, 4.65, 29.89], [-2.3, 6.42, 57.15], [0.04, 5.73, 56.61], [-1.73, 4.01, 54.64], [-2.2, 6.42, 52.74], [0.14, 5.73, 51.82], [-2.25, 6.42, 50.04], [0.08, 5.73, 49.13], [-1.69, 4.01, 47.23], [-2.19, 6.42, 45.33], [0.14, 5.73, 44.42], [-2.25, 6.42, 42.65], [0.08, 5.73, 41.74], [-1.69, 4.01, 39.84], [-2.19, 6.42, 37.94], [0.14, 5.73, 37.03], [-2.25, 6.42, 35.25], [0.1, 5.73, 34.35], [-1.64, 4.01, 32.43], [-2.17, 6.37, 30.51], [0.19, 5.73, 29.83]], "relaxed_positions_A": [[-4.54, 9.21, 6.85], [-1.94, 6.26, 6.85], [-3.25, 7.73, 7.85], [-0.91, 5.16, 7.88], [-7.15, 3.91, 8.72], [0.31, 6.4, 8.73], [-2.25, 6.46, 9.52], [-4.24, 9.0, 9.53], [-3.42, 5.15, 10.3], [-0.73, 7.73, 10.54], [0.39, 6.01, 11.42], [-7.23, 4.29, 11.41], [-2.03, 6.86, 12.26], [-4.8, 3.44, 12.26], [-0.91, 5.15, 13.17], [-3.25, 7.73, 13.37], [-4.39, 6.43, 14.2], [-2.1, 9.02, 14.2], [-4.95, 3.87, 14.88], [-1.88, 6.43, 14.88], [-0.74, 7.73, 15.72], [-3.42, 5.15, 15.92], [-1.95, 8.59, 16.83], [-4.54, 6.86, 16.83], [-4.37, 9.43, 17.61], [-2.12, 6.02, 17.61], [-3.25, 7.73, 18.52], [-0.91, 5.15, 18.72], [-7.07, 3.86, 19.56], [0.24, 6.44, 19.56], [-2.27, 6.44, 20.24], [-4.22, 9.01, 20.24], [-3.42, 5.15, 21.08], [-0.74, 7.73, 21.27], [0.39, 6.02, 22.18], [-7.23, 4.28, 22.18], [-2.03, 6.85, 22.98], [-4.81, 3.45, 23.0], [-5.93, 5.15, 23.89], [-3.24, 7.73, 24.08], [-4.41, 6.43, 24.87], [-2.08, 9.03, 24.88], [-4.88, 3.85, 25.69], [-1.95, 6.45, 25.64], [-0.74, 7.71, 26.48], [-3.41, 5.16, 26.55], [-1.83, 8.77, 27.5], [-4.66, 6.66, 27.51], [0.13, 4.06, 6.85], [-6.96, 6.26, 6.85], [1.42, 2.58, 7.85], [-5.93, 5.16, 7.88], [2.89, 3.91, 8.72], [-4.7, 6.4, 8.73], [-7.27, 6.46, 9.52], [0.43, 3.85, 9.53], [-8.44, 5.15, 10.3], [-5.75, 7.73, 10.54], [-4.63, 6.01, 11.42], [2.81, 4.29, 11.41], [-7.05, 6.86, 12.26], [-4.46, 8.59, 12.26], [-5.93, 5.15, 13.17], [1.43, 2.58, 13.37], [0.28, 1.28, 14.2], [2.57, 3.87, 14.2], [-4.61, 9.02, 14.88], [-6.9, 6.43, 14.88], [-5.75, 7.73, 15.72], [-8.44, 5.15, 15.92], [2.73, 3.44, 16.83], [0.13, 1.71, 16.83], [0.3, 4.28, 17.61], [-7.14, 6.02, 17.61], [1.43, 2.58, 18.52], [-5.93, 5.15, 18.72], [2.96, 3.86, 19.56], [-4.78, 6.44, 19.56], [-7.29, 6.44, 20.24], [0.45, 3.86, 20.24], [-8.44, 5.15, 21.08], [-5.75, 7.73, 21.27], [-4.63, 6.02, 22.18], [2.81, 4.28, 22.18], [-7.04, 6.85, 22.99], [-4.46, 8.6, 22.98], [4.11, 5.15, 23.89], [1.43, 2.58, 24.09], [0.27, 1.27, 24.88], [2.59, 3.88, 24.88], [-4.54, 9.01, 25.65], [-6.96, 6.44, 25.67], [-5.73, 7.71, 26.48], [-8.45, 5.16, 26.55], [2.88, 3.63, 27.51], [-0.06, 1.48, 27.52], [-4.89, 4.06, 6.85], [3.07, 6.26, 6.85], [-3.59, 2.58, 7.85], [4.11, 5.16, 7.88], [-2.13, 3.91, 8.72], [-0.03, 1.25, 8.73], [2.77, 6.46, 9.52], [-4.59, 3.85, 9.53], [1.6, 5.15, 10.3], [-1.08, 2.58, 10.54], [0.05, 0.86, 11.42], [-2.21, 4.29, 11.41], [-2.38, 1.71, 12.26], [0.22, 3.44, 12.26], [4.11, 5.15, 13.17], [-3.59, 2.58, 13.37], [0.63, 6.43, 14.2], [-2.44, 3.87, 14.2], [0.07, 3.87, 14.88], [-2.23, 1.28, 14.88], [-1.08, 2.58, 15.72], [1.6, 5.15, 15.92], [-2.29, 3.44, 16.83], [0.48, 6.86, 16.83], [-4.72, 4.28, 17.61], [2.9, 6.02, 17.61], [-3.59, 2.58, 18.52], [4.11, 5.15, 18.72], [-2.06, 3.86, 19.56], [-0.11, 1.29, 19.56], [2.75, 6.44, 20.24], [-4.57, 3.86, 20.24], [1.6, 5.15, 21.08], [-1.08, 2.58, 21.27], [0.04, 0.87, 22.18], [-2.21, 4.28, 22.18], [-2.37, 1.7, 22.99], [0.21, 3.45, 22.99], [-0.91, 5.15, 23.88], [-3.59, 2.57, 24.09], [0.61, 6.42, 24.88], [-2.42, 3.88, 24.88], [0.14, 3.84, 25.66], [-2.31, 1.31, 25.67], [-1.1, 2.59, 26.49], [1.61, 5.13, 26.55], [-2.12, 3.7, 27.51], [0.28, 6.59, 27.5], [-5.1, 9.5, 57.08], [-2.76, 8.81, 56.54], [-4.53, 7.1, 54.56], [-5.0, 9.5, 52.67], [-2.66, 8.81, 51.74], [-5.05, 9.5, 49.97], [-2.73, 8.81, 49.06], [-4.5, 7.1, 47.16], [-4.99, 9.5, 45.26], [-2.66, 8.81, 44.35], [-5.05, 9.5, 42.57], [-2.73, 8.81, 41.66], [-4.5, 7.1, 39.76], [-4.99, 9.5, 37.86], [-2.66, 8.81, 36.95], [-5.05, 9.5, 35.18], [-2.71, 8.81, 34.27], [-4.46, 7.1, 32.38], [-4.92, 9.49, 30.41], [-2.63, 8.78, 29.8], [-3.58, 2.29, 57.08], [-1.24, 1.6, 56.54], [2.35, 5.04, 54.56], [-3.48, 2.29, 52.67], [-1.14, 1.6, 51.74], [-3.53, 2.29, 49.97], [-1.2, 1.6, 49.06], [2.39, 5.04, 47.16], [-3.47, 2.29, 45.26], [-1.14, 1.6, 44.35], [-3.53, 2.29, 42.57], [-1.2, 1.6, 41.66], [2.39, 5.04, 39.76], [-3.47, 2.29, 37.86], [-1.14, 1.6, 36.95], [-3.53, 2.29, 35.18], [-1.18, 1.6, 34.28], [2.44, 5.04, 32.38], [-3.41, 2.28, 30.44], [-1.08, 1.59, 29.84], [0.5, 3.32, 57.08], [-6.85, 7.78, 56.54], [-8.62, 6.07, 54.56], [0.61, 3.32, 52.67], [-6.75, 7.78, 51.74], [0.55, 3.32, 49.97], [-6.81, 7.78, 49.06], [-8.58, 6.07, 47.16], [0.62, 3.32, 45.26], [-6.75, 7.78, 44.35], [0.55, 3.32, 42.57], [-6.81, 7.78, 41.66], [-8.58, 6.07, 39.76], [0.62, 3.32, 37.86], [-6.75, 7.78, 36.95], [0.55, 3.32, 35.18], [-6.79, 7.78, 34.28], [-8.53, 6.07, 32.37], [0.65, 3.35, 30.42], [-6.71, 7.78, 29.84], [-6.38, 5.38, 57.08], [-4.04, 4.69, 56.54], [-0.45, 8.13, 54.56], [-6.28, 5.38, 52.67], [-3.94, 4.69, 51.74], [-6.33, 5.38, 49.97], [-4.01, 4.69, 49.06], [-0.41, 8.13, 47.16], [-6.27, 5.38, 45.26], [-3.94, 4.69, 44.35], [-6.33, 5.38, 42.57], [-4.01, 4.69, 41.66], [-0.41, 8.13, 39.76], [-6.27, 5.38, 37.86], [-3.94, 4.69, 36.95], [-6.33, 5.38, 35.18], [-3.99, 4.69, 34.26], [-0.39, 8.11, 32.37], [-6.24, 5.38, 30.39], [-3.92, 4.65, 29.86], [-2.3, 6.41, 57.08], [0.04, 5.72, 56.54], [-1.73, 4.01, 54.56], [-2.2, 6.41, 52.67], [0.14, 5.72, 51.74], [-2.25, 6.41, 49.97], [0.08, 5.72, 49.06], [-1.69, 4.01, 47.16], [-2.19, 6.41, 45.26], [0.14, 5.72, 44.35], [-2.25, 6.41, 42.57], [0.08, 5.72, 41.66], [-1.69, 4.01, 39.76], [-2.19, 6.41, 37.86], [0.14, 5.72, 36.95], [-2.25, 6.41, 35.18], [0.1, 5.73, 34.27], [-1.64, 4.0, 32.39], [-2.17, 6.37, 30.38], [0.19, 5.71, 29.8]], "largest_force_eV_per_A": 0.067}, "run_times": ["structure search with the learned potential PET-MAD and D3 (244 atoms): 412 s on 16 vCPUs (AMD EPYC).", "r²SCAN+rVV10 potentials and edges of a bulk crystal in our DFT code (12 atoms): 8 s on 16 vCPUs (AMD EPYC).", "HSE06 band edges of a bulk crystal in our DFT code (12 atoms): 42 s on 16 vCPUs (AMD EPYC).", "r²SCAN+rVV10 potentials and edges of a bulk crystal in our DFT code (5 atoms): 6 s on 16 vCPUs (AMD EPYC).", "HSE06 band edges of a bulk crystal in our DFT code (5 atoms): 7 s on 16 vCPUs (AMD EPYC).", "r²SCAN+rVV10 relaxation of a slab in our DFT code, 2 runs (144 to 244 atoms): 321 to 3,818 s each on 16 vCPUs (AMD EPYC).", "r²SCAN+rVV10 single point of a slab in our DFT code (244 atoms): 712 s on 60 vCPUs (Intel Xeon).", "r²SCAN+rVV10 single point of a slab in our DFT code (144 atoms): 228 s on 16 vCPUs (AMD EPYC).", "r²SCAN+rVV10 relaxation of a slab in our DFT code (100 atoms): 141 s on 16 vCPUs (AMD EPYC).", "r²SCAN+rVV10 single point of a slab in our DFT code (100 atoms): 100 s on 16 vCPUs (AMD EPYC)."]}